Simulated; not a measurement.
{"material": "P6₃/mmc BN(0001) on I4₁/amd BaCu₂O₂(101)", "family": "junctions of semiconductors and insulators", "design": {"substrate": "BaCu2O2", "film": "BN", "fit": 1}, "method": "One abrupt interface between two stoichiometric slabs in vacuum, at 0 K, with the film strained to the substrate. Indices are on the axes of each space group's standard setting. Each crystal was relaxed beforehand in r²SCAN+rVV10 in VASP. The learned potential PET-MAD ranked its faces and endings, and with D3 chose the arrangement, and but for magnetic metals and some other magnets set the film's thinning and inner displacements and each slab's far face, which DFT holds as they are. r²SCAN+rVV10 in our DFT code (PAW, 480 eV, dipole correction) relaxed up to 6 Å on each side of the interface, and the same atoms of each slab alone, for up to three pairs of endings. The values are those of the pair with the highest work of separation less the cost of its two cuts, which is the potential's less what the bare slabs gain in DFT. Band edges are those of the unstrained bulk crystals in HSE06, plus any spin–orbit shift from r²SCAN in VASP, lined up by the atoms' potentials in each slab's middle, and followed to the interface along any field there.", "check_against_measurements": {"summary": "The valence offsets were compared with published measurements on 103 pairs, whatever face was measured, and the conduction offsets on 40, many of them derived from measured gaps. They were 0.91 and 0.93 eV off (root mean square). Half of the valence offsets were within 0.38 eV, but 19 missed by over 1 eV, and the worst by 3.9 eV. Sorted afterwards, those with a face that is said to be made neutral by a partly filled plane, or with a warning of a field, did no better than predicting no change, and those with a gap of over 6 eV were about 1.2 eV off. The work and the dipole are unchecked. About a fifth of the library was added after this comparison: most of its magnets, ordered alloys and semimetals, every crystal of over 24 atoms, and those with Pr, Nd or a noble gas.", "properties": {"valence offset": {"bar": "missed, with a mean error in a change of 0.92 eV, against a bar of 0.35 and 1.76 for predicting no change", "least_change_taken_as_resolved": "0.95 eV"}, "conduction offset": {"bar": "missed, with a mean error in a change of 0.70 eV, against a bar of 0.35 and 1.42 for predicting no change", "least_change_taken_as_resolved": "0.95 eV"}}}, "known_limit": "Our DFT code often warns that a k-mesh, which is shifted off Γ, lacks the crystal's symmetry. For 107 bulk crystals with that warning, the HSE06 gaps were within 0.1 eV of VASP's. Its effect on the slabs is untested.", "warnings": ["Nothing tests how far the two crystals would react in time, or whether this interface could be grown. Other faces, endings or oxygen contents can give very different values."], "caution": "Some of these results are doubtful; see the notes after them.", "substrate": {"formula": "BaCu2O2", "space_group": "I4_1/amd", "lattice_lengths_A": [5.693, 5.693, 10.027], "face": "(101)", "cells_in_the_ending": 2, "outer_planes_before_relaxing": "Cu, Ba₂O₂ at 0.6 Å, O₂ at 1.9 Å, Cu₆ at 2.5 Å", "on_the_relaxed_bare_face": "each element's outermost atom lies at a depth of 0.0 Å for Ba, 0.1 Å for O and 0.6 Å for Cu", "hse06_gap_eV": 2.58, "r2scan_rvv10_gap_without_spin_orbit_coupling_eV": 1.58, "spin_orbit_coupling_included": true, "bare_ionisation_energy_eV": 3.52, "bare_electron_affinity_eV": 0.93}, "film": {"formula": "BN", "space_group": "P6_3/mmc", "lattice_lengths_A": [2.502, 2.502, 6.471], "face": "(0001)", "cells_in_the_ending": 1, "outer_planes_before_relaxing": "BN, BN at 3.2 Å", "on_the_relaxed_bare_face": "each element's outermost atom lies at a depth of 0.0 Å for B and 0.0 Å for N", "note": "The lattice lengths are the unstrained crystal's, and the bare levels the strained film's.", "hse06_gap_eV": 5.52, "r2scan_rvv10_gap_without_spin_orbit_coupling_eV": 4.72, "spin_orbit_coupling_included": false, "bare_ionisation_energy_eV": 6.68, "bare_electron_affinity_eV": 1.16}, "fit": "12 cells of BN(0001) on 2 of BaCu₂O₂(101), with [5-1-40] along [1-1-1], in 65.6 Å² and 224 atoms; the film is strained by +4.6% and −3.6% in the plane and +0.7% along its normal", "values": {"valence_offset_eV": -3.07, "conduction_offset_eV": -0.14, "work_of_separation_J_per_m2": 0.33, "shortest_distance_across_A": 3.12, "interface_dipole_eV": 0.09, "alignment": "between types I and II, as the two conduction edges are nearly level"}, "standard_errors": {}, "definitions": {"valence_offset_eV": "The film's valence edge less the substrate's.", "conduction_offset_eV": "The film's conduction edge less the substrate's.", "work_of_separation_J_per_m2": "The energy to part the interface into two relaxed slabs, with the film still strained.", "shortest_distance_across_A": "The shortest distance between an atom of the substrate and one of the film.", "interface_dipole_eV": "How far joining raises the film's levels against the substrate's, from where a common vacuum level puts them."}, "search": ["the learned potential PET-MAD, with D3's dispersion, relaxed 32 placings, and has a work of separation of 0.33 J/m² for this one", "BaCu₂O₂(101) is made neutral by a partly filled outer plane, and ends, before relaxing and in 2 cells of its face, in Cu, Ba₂O₂ at 0.6 Å, O₂ at 1.9 Å, Cu₆ at 2.5 Å", "BN ends, before relaxing and in one cell of its face, in BN, BN at 3.2 Å"], "other_endings": [], "bonding": "shortest distance across 3.12 Å (B–O, the film's atom first); contacts within 1.17 times their covalent radii and 0.7 Å of both atoms' shortest: B–Ba 7.6 per nm² at 3.23–3.47 Å, N–Ba 3.0 per nm² at 3.24–3.31 Å", "structure": {"cell_A": [[2.846, 5.765, 0.0], [-8.539, 5.765, 0.0], [0.0, 0.0, 51.84]], "symbols": "Cu Ba Ba O O O O Cu Cu Cu Cu Cu Cu O O O O Ba Ba Cu Cu Ba Ba O O O O Cu Cu Cu Cu Cu Cu O O O O Ba Ba Cu Cu Ba Ba O O O O Cu Cu Cu Cu Cu Cu O O O O Ba Ba Cu Cu Ba Ba O O O O Cu Cu Cu Cu Cu Cu O O O O Ba Ba Cu B N B N B N B N B N B N B N B N B N B N B N B N B N B N B N B N B N B N B N B N B N B N B N B N B N B N B N B N B N B N B N B N B N B N B N B N B N B N B N B N B N B N B N B N B N B N B N B N B N B N B N B N B N B N B N B N B N B N B N B N B N B N B N B N B N B N B N B N B N B N B N B N", "substrate_atoms": 80, "positions_from_the_learned_potential_A": [[-2.84, 8.91, 7.26], [-2.5, 4.84, 6.7], [-5.91, 10.61, 6.78], [-5.98, 4.91, 6.87], [-0.03, 4.95, 6.95], [-5.69, 8.65, 8.38], [-2.84, 2.94, 8.34], [-7.07, 7.49, 8.63], [-4.31, 7.46, 8.53], [-5.76, 5.1, 8.69], [-1.36, 7.51, 8.5], [-1.47, 1.78, 8.62], [0.0, 4.84, 8.73], [-2.81, 6.43, 8.8], [-0.03, 0.7, 8.87], [-5.65, 4.62, 10.49], [0.01, 4.59, 10.55], [-5.67, 10.25, 10.52], [-2.86, 4.48, 10.5], [-5.68, 6.3, 11.16], [0.01, 6.29, 11.18], [-2.85, 8.09, 11.76], [0.0, 2.32, 11.76], [-5.69, 8.0, 11.81], [-2.85, 2.23, 11.81], [-0.0, 0.05, 13.05], [-2.85, 5.82, 13.05], [1.42, 4.82, 13.62], [-7.12, 4.82, 13.62], [-5.69, 7.7, 13.62], [-4.27, 4.82, 13.62], [-1.42, 4.82, 13.62], [-2.85, 1.94, 13.62], [-2.85, 9.58, 14.18], [0.0, 3.82, 14.18], [-5.69, 7.4, 15.42], [0.0, 7.4, 15.42], [0.0, 1.55, 15.47], [-2.85, 7.31, 15.47], [-5.69, 9.11, 16.09], [-2.85, 3.34, 16.09], [-5.69, 5.13, 16.71], [0.0, 5.13, 16.71], [-5.69, 10.81, 16.76], [-2.85, 5.04, 16.76], [-0.0, 2.86, 18.0], [-2.85, 8.63, 18.0], [-1.42, 1.86, 18.57], [-7.12, 7.63, 18.57], [-5.69, 10.51, 18.57], [-4.27, 7.63, 18.57], [-1.42, 7.63, 18.57], [-2.85, 4.75, 18.57], [-5.69, 6.63, 19.14], [0.0, 6.63, 19.14], [-5.67, 10.24, 20.36], [-2.87, 4.45, 20.36], [0.02, 4.39, 20.49], [-5.69, 4.35, 20.47], [0.02, 0.42, 20.96], [-2.83, 6.15, 21.01], [-5.66, 7.97, 21.66], [-2.85, 2.22, 21.7], [0.03, 2.11, 21.6], [-2.81, 7.82, 21.7], [0.03, 5.95, 23.26], [-5.69, 5.92, 23.25], [-1.46, 4.95, 23.58], [1.48, 4.87, 23.54], [0.05, 1.81, 23.41], [-7.14, 4.87, 23.62], [-4.21, 4.93, 23.66], [-2.89, 7.3, 23.5], [-5.69, 9.48, 23.8], [-2.82, 3.77, 23.87], [0.05, 1.66, 25.17], [-3.07, 7.47, 25.32], [-2.42, 1.78, 25.44], [-5.9, 7.54, 25.42], [-2.79, 9.24, 24.93], [-1.01, 1.73, 45.14], [0.95, 6.38, 45.14], [1.0, 6.38, 41.78], [-0.96, 1.74, 41.78], [-0.99, 1.74, 38.42], [0.97, 6.39, 38.42], [0.98, 6.39, 35.16], [-0.98, 1.74, 35.16], [-1.0, 1.76, 31.79], [0.95, 6.4, 31.79], [0.97, 6.41, 28.46], [-0.99, 1.77, 28.45], [-0.77, 4.14, 45.14], [-1.66, 3.02, 45.14], [-1.61, 3.02, 41.78], [-0.72, 4.14, 41.78], [-0.75, 4.15, 38.42], [-1.64, 3.02, 38.42], [-1.63, 3.02, 35.16], [-0.74, 4.15, 35.16], [-0.77, 4.16, 31.79], [-1.65, 3.04, 31.79], [-1.64, 3.06, 28.45], [-0.75, 4.18, 28.43], [-0.53, 6.54, 45.14], [-1.42, 5.42, 45.14], [-1.37, 5.42, 41.78], [-0.49, 6.54, 41.78], [-0.51, 6.55, 38.42], [-1.4, 5.43, 38.42], [-1.39, 5.43, 35.16], [-0.51, 6.55, 35.16], [-0.53, 6.56, 31.79], [-1.42, 5.44, 31.79], [-1.41, 5.45, 28.42], [-0.51, 6.58, 28.41], [-3.14, 3.18, 45.14], [-1.18, 7.82, 45.14], [-1.14, 7.82, 41.78], [-3.09, 3.18, 41.78], [-3.12, 3.19, 38.42], [-1.17, 7.83, 38.42], [-1.16, 7.83, 35.16], [-3.11, 3.18, 35.16], [-3.14, 3.2, 31.79], [-1.18, 7.84, 31.79], [-1.17, 7.86, 28.45], [-3.12, 3.21, 28.41], [-2.91, 5.58, 45.14], [-3.79, 4.46, 45.14], [-3.75, 4.46, 41.78], [-2.86, 5.58, 41.78], [-2.89, 5.59, 38.42], [-3.77, 4.47, 38.42], [-3.77, 4.47, 35.16], [-2.88, 5.59, 35.16], [-2.9, 5.6, 31.79], [-3.79, 4.48, 31.79], [-3.77, 4.5, 28.42], [-2.88, 5.62, 28.43], [-2.67, 7.98, 45.14], [-3.56, 6.86, 45.14], [-3.51, 6.86, 41.78], [-2.62, 7.98, 41.78], [-2.65, 7.99, 38.42], [-3.54, 6.87, 38.42], [-3.53, 6.87, 35.16], [-2.64, 7.99, 35.16], [-2.66, 8.0, 31.8], [-3.55, 6.88, 31.79], [-3.52, 6.9, 28.44], [-2.64, 8.02, 28.47], [-5.28, 4.62, 45.14], [-3.32, 9.26, 45.14], [-3.27, 9.26, 41.78], [-5.23, 4.62, 41.78], [-5.26, 4.63, 38.42], [-3.3, 9.27, 38.42], [-3.29, 9.27, 35.16], [-5.25, 4.63, 35.16], [-5.27, 4.64, 31.8], [-3.32, 9.28, 31.79], [-3.29, 9.3, 28.44], [-5.25, 4.66, 28.42], [-5.04, 7.02, 45.14], [-5.93, 5.9, 45.14], [-5.88, 5.9, 41.78], [-4.99, 7.02, 41.78], [-5.02, 7.03, 38.42], [-5.91, 5.91, 38.42], [-5.9, 5.91, 35.16], [-5.01, 7.03, 35.16], [-5.04, 7.04, 31.79], [-5.93, 5.92, 31.79], [-5.91, 5.93, 28.45], [-5.02, 7.06, 28.44], [-4.8, 9.42, 45.14], [-5.69, 8.3, 45.14], [-5.64, 8.3, 41.78], [-4.75, 9.42, 41.78], [-4.78, 9.43, 38.42], [-5.67, 8.31, 38.42], [-5.66, 8.31, 35.16], [-4.78, 9.43, 35.16], [-4.8, 9.45, 31.79], [-5.69, 8.32, 31.79], [-5.67, 8.34, 28.48], [-4.78, 9.46, 28.44], [-7.41, 6.06, 45.14], [-5.45, 10.7, 45.14], [-5.41, 10.7, 41.78], [-7.36, 6.06, 41.78], [-7.39, 6.07, 38.42], [-5.44, 10.71, 38.42], [-5.43, 10.71, 35.16], [-7.38, 6.07, 35.16], [-7.41, 6.08, 31.79], [-5.45, 10.73, 31.79], [-5.43, 10.74, 28.42], [-7.39, 6.1, 28.42], [-7.17, 8.46, 45.14], [0.48, 1.57, 45.14], [0.52, 1.57, 41.78], [-7.13, 8.46, 41.78], [-7.16, 8.47, 38.42], [0.49, 1.58, 38.42], [0.5, 1.58, 35.16], [-7.15, 8.47, 35.16], [-7.17, 8.48, 31.79], [0.48, 1.6, 31.79], [0.49, 1.61, 28.44], [-7.15, 8.5, 28.44], [1.6, 5.1, 45.14], [0.71, 3.98, 45.14], [0.76, 3.98, 41.78], [1.65, 5.1, 41.78], [1.62, 5.11, 38.42], [0.73, 3.99, 38.42], [0.74, 3.99, 35.16], [1.63, 5.11, 35.16], [1.61, 5.12, 31.79], [0.72, 4.0, 31.79], [0.73, 4.02, 28.43], [1.62, 5.14, 28.42]], "relaxed_positions_A": [[-2.84, 8.91, 7.26], [-2.5, 4.84, 6.7], [-5.91, 10.61, 6.78], [-5.98, 4.91, 6.87], [-0.03, 4.95, 6.95], [-5.69, 8.65, 8.38], [-2.84, 2.94, 8.34], [-7.07, 7.49, 8.63], [-4.31, 7.46, 8.53], [-5.76, 5.1, 8.69], [-1.36, 7.51, 8.5], [-1.47, 1.78, 8.62], [0.0, 4.84, 8.73], [-2.81, 6.43, 8.8], [-0.03, 0.7, 8.87], [-5.65, 4.62, 10.49], [0.01, 4.59, 10.55], [-5.67, 10.25, 10.52], [-2.86, 4.48, 10.5], [-5.68, 6.3, 11.16], [0.01, 6.29, 11.18], [-2.85, 8.09, 11.76], [0.0, 2.32, 11.76], [-5.69, 8.0, 11.81], [-2.85, 2.23, 11.81], [0.0, 0.05, 13.05], [-2.85, 5.82, 13.05], [1.42, 4.82, 13.62], [-7.12, 4.82, 13.62], [-5.69, 7.7, 13.62], [-4.27, 4.82, 13.62], [-1.42, 4.82, 13.62], [-2.85, 1.94, 13.62], [-2.85, 9.58, 14.18], [0.0, 3.82, 14.18], [-5.69, 7.4, 15.42], [0.0, 7.4, 15.42], [0.0, 1.55, 15.47], [-2.85, 7.31, 15.47], [-5.69, 9.11, 16.09], [-2.85, 3.34, 16.09], [-5.69, 5.13, 16.71], [0.0, 5.13, 16.71], [-5.69, 10.81, 16.76], [-2.85, 5.04, 16.76], [0.0, 2.86, 18.0], [-2.85, 8.63, 18.0], [-1.42, 1.86, 18.57], [-7.12, 7.63, 18.57], [-5.69, 10.51, 18.57], [-4.27, 7.63, 18.57], [-1.42, 7.63, 18.57], [-2.85, 4.75, 18.57], [-5.69, 6.63, 19.14], [0.0, 6.63, 19.14], [-5.67, 10.25, 20.37], [-2.87, 4.46, 20.36], [0.0, 4.39, 20.47], [-5.69, 4.35, 20.46], [0.01, 0.42, 21.01], [-2.84, 6.14, 21.03], [-5.67, 7.97, 21.62], [-2.86, 2.21, 21.67], [0.01, 2.12, 21.66], [-2.82, 7.81, 21.73], [0.02, 5.91, 23.24], [-5.69, 5.92, 23.22], [-1.47, 4.91, 23.59], [1.46, 4.85, 23.54], [0.04, 1.86, 23.47], [-7.13, 4.87, 23.61], [-4.24, 4.9, 23.66], [-2.88, 7.29, 23.53], [-5.68, 9.5, 23.81], [-2.84, 3.76, 23.89], [0.03, 1.71, 25.26], [-3.02, 7.46, 25.37], [-2.48, 1.74, 25.36], [-5.91, 7.53, 25.37], [-2.81, 9.22, 24.92], [-0.93, 1.76, 44.97], [1.02, 6.4, 44.97], [1.07, 6.4, 41.61], [-0.88, 1.76, 41.61], [-0.91, 1.76, 38.24], [1.04, 6.41, 38.24], [1.05, 6.41, 34.99], [-0.91, 1.76, 34.99], [-1.06, 1.76, 31.72], [0.9, 6.41, 31.72], [1.03, 6.4, 28.46], [-0.94, 1.76, 28.45], [-0.7, 4.16, 44.97], [-1.58, 3.04, 44.97], [-1.54, 3.04, 41.61], [-0.65, 4.16, 41.61], [-0.68, 4.17, 38.24], [-1.57, 3.04, 38.24], [-1.56, 3.04, 34.99], [-0.67, 4.17, 34.99], [-0.82, 4.16, 31.72], [-1.71, 3.04, 31.72], [-1.58, 3.04, 28.45], [-0.7, 4.17, 28.43], [-0.46, 6.56, 44.97], [-1.35, 5.44, 44.97], [-1.3, 5.44, 41.61], [-0.41, 6.56, 41.61], [-0.44, 6.57, 38.24], [-1.33, 5.45, 38.24], [-1.32, 5.45, 34.99], [-0.43, 6.57, 34.99], [-0.58, 6.56, 31.72], [-1.47, 5.44, 31.72], [-1.35, 5.45, 28.41], [-0.46, 6.57, 28.43], [-3.07, 3.2, 44.97], [-1.11, 7.84, 44.97], [-1.06, 7.84, 41.61], [-3.02, 3.2, 41.61], [-3.05, 3.21, 38.24], [-1.09, 7.85, 38.24], [-1.08, 7.85, 34.99], [-3.04, 3.21, 34.99], [-3.19, 3.2, 31.72], [-1.23, 7.84, 31.72], [-1.12, 7.85, 28.46], [-3.06, 3.2, 28.42], [-2.83, 5.6, 44.97], [-3.72, 4.48, 44.97], [-3.67, 4.48, 41.61], [-2.78, 5.6, 41.61], [-2.81, 5.61, 38.24], [-3.7, 4.49, 38.24], [-3.69, 4.49, 34.99], [-2.8, 5.61, 34.99], [-2.95, 5.6, 31.72], [-3.84, 4.48, 31.72], [-3.72, 4.49, 28.42], [-2.83, 5.61, 28.42], [-2.59, 8.0, 44.97], [-3.48, 6.88, 44.97], [-3.43, 6.88, 41.61], [-2.55, 8.0, 41.61], [-2.57, 8.01, 38.24], [-3.46, 6.89, 38.24], [-3.45, 6.89, 34.99], [-2.57, 8.01, 34.99], [-2.71, 8.0, 31.72], [-3.61, 6.88, 31.72], [-3.47, 6.89, 28.41], [-2.59, 8.01, 28.49], [-5.2, 4.64, 44.97], [-3.24, 9.28, 44.97], [-3.2, 9.28, 41.61], [-5.15, 4.64, 41.61], [-5.18, 4.65, 38.24], [-3.23, 9.29, 38.24], [-3.22, 9.29, 34.99], [-5.17, 4.65, 34.99], [-5.32, 4.64, 31.72], [-3.37, 9.29, 31.72], [-3.24, 9.29, 28.44], [-5.2, 4.65, 28.42], [-4.97, 7.04, 44.97], [-5.85, 5.92, 44.97], [-5.81, 5.92, 41.61], [-4.92, 7.04, 41.61], [-4.95, 7.05, 38.24], [-5.83, 5.93, 38.24], [-5.83, 5.93, 34.99], [-4.94, 7.05, 34.99], [-5.09, 7.04, 31.72], [-5.98, 5.92, 31.72], [-5.85, 5.92, 28.44], [-4.96, 7.05, 28.43], [-4.73, 9.44, 44.97], [-5.62, 8.32, 44.97], [-5.57, 8.32, 41.61], [-4.68, 9.44, 41.61], [-4.71, 9.45, 38.24], [-5.6, 8.33, 38.24], [-5.59, 8.33, 34.99], [-4.7, 9.45, 34.99], [-4.85, 9.45, 31.72], [-5.74, 8.33, 31.72], [-5.62, 8.33, 28.48], [-4.73, 9.45, 28.44], [-7.34, 6.08, 44.97], [-5.38, 10.72, 44.97], [-5.33, 10.72, 41.61], [-7.29, 6.08, 41.61], [-7.32, 6.09, 38.24], [-5.36, 10.73, 38.24], [-5.35, 10.73, 34.99], [-7.31, 6.09, 34.99], [-7.46, 6.08, 31.72], [-5.5, 10.73, 31.72], [-5.37, 10.74, 28.42], [-7.33, 6.09, 28.41], [-7.1, 8.48, 44.97], [0.55, 1.59, 44.97], [0.6, 1.6, 41.61], [-7.05, 8.48, 41.61], [-7.08, 8.49, 38.24], [0.57, 1.6, 38.24], [0.58, 1.6, 34.99], [-7.07, 8.49, 34.99], [-7.22, 8.48, 31.72], [0.43, 1.6, 31.72], [0.55, 1.6, 28.41], [-7.1, 8.49, 28.43], [1.68, 5.12, 44.97], [0.79, 4.0, 44.97], [0.84, 4.0, 41.61], [1.72, 5.12, 41.61], [1.7, 5.13, 38.24], [0.81, 4.01, 38.24], [0.81, 4.01, 34.99], [1.7, 5.13, 34.99], [1.55, 5.12, 31.72], [0.67, 4.0, 31.72], [0.79, 4.01, 28.42], [1.68, 5.13, 28.43]], "largest_force_eV_per_A": 0.18}, "notes_on_the_results": {"warnings": ["BaCu₂O₂'s bare levels, and so the dipole, are those of its partly filled plane, and may be far from a real surface's. So may the line-up, where the crystals hardly bond."]}, "run_times": ["structure search with the learned potential PET-MAD and D3 (224 atoms): 1,310 s on 16 vCPUs (AMD EPYC).", "r²SCAN+rVV10 potentials and edges of a bulk crystal in our DFT code, 2 runs (4 to 10 atoms): 3 to 6 s each on 16 vCPUs (AMD EPYC).", "HSE06 band edges of a bulk crystal in our DFT code, 2 runs (4 to 10 atoms): 4 to 7 s each on 16 vCPUs (AMD EPYC).", "r²SCAN+rVV10 relaxation of a slab in our DFT code, 3 runs (80 to 224 atoms): 58 to 1,052 s each on 16 vCPUs (AMD EPYC).", "r²SCAN+rVV10 single point of a slab in our DFT code, 3 runs (80 to 224 atoms): 31 to 251 s each on 16 vCPUs (AMD EPYC, Intel Xeon)."]}